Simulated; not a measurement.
{"reaction": "WCl5 + SiH2 → W(SiH2Cl)Cl4", "what": "Insertion in the gas: SiH2 inserts into the W–Cl bond.", "about": "One reaction of two uncharged molecules in the gas. The first is a precursor for atomic layer or chemical vapour deposition, a fragment of one or the product of its earlier exchanges, and the other a co-reactant, etchant, by-product or radical that it may meet. Such reactions run where doses overlap, and are only analogues of those on a surface. The reaction was listed by rule, so the same pair may react faster in another way, and its molecules may never have been made. Each is taken as a monomer, though some, such as BH3 and many of Al's, dimerise. Formulas show which atoms are joined, and no multiple bonds.", "method": {"program": "PySCF 2.15.1, in Gaussian basis sets with density fitting. Elements beyond Kr have scalar-relativistic core potentials, and lighter ones no relativity.", "search": "The learned potential OrbMol-v2 searched each molecule's shapes, conformers and spins. It sought the path from random guesses with the bonds half made, and by drawing the free molecules together, and followed each saddle down on both sides. Isomers of one complex are taken to interconvert freely.", "structures": "The lowest few forms of each molecule and the lowest path's saddles were relaxed in ωB97X-D3(BJ), in def2-TZVP with def2-SVP on C and H. So were that path's intermediates, and the reactants' complex and the deepest one where the potential binds them by over 34 kJ/mol, in one whole spin. That functional also gave the harmonic vibrations (by finite differences), the dipoles, the Mayer bond orders and the Hirshfeld charges, whose free atoms are spherical, spin-restricted Hartree–Fock ones.", "energies": "Single points on those structures in def2-TZVPD, with no counterpoise correction. ωB97M-V is the main method, and each molecule has the spin that is lowest in it. Open shells are unrestricted, and so is a singlet saddle, pair's complex or molecule with a partly filled d shell, where ωB97X-D3(BJ) finds that lower. Those states were tested for stability only in that functional, from which the others start. The d⁰ molecules of Cr, Ru and Os were tested too, unless a doubt says otherwise, but are taken as open shells only where all four functionals prefer that by 8 kJ/mol or more, since exact exchange favours it. Other singlet molecules are restricted and untested. r²SCAN has no exact exchange, and usually puts barriers too low. Spin–orbit coupling is left out, but for the levels of free O, OH and halogen atoms, which are from separate first-order PBE0 runs in our DFT code.", "CCSD(T)": "On restricted Hartree–Fock orbitals with a frozen core, in def2-TZVPP, plus MP2's change on going to def2-QZVPP. It isn't extrapolated to a complete basis. Transition metals' outer s and p shells, and the d shells of Ga to Br and In to I, are correlated in these valence bases with no counterpoise correction, which overbinds their saddles and complexes (by up to 26 kJ/mol, or 39%, in a few tests in MP2).", "thermal_terms": "Ideal gases at 1 bar, of rigid rotors with unscaled harmonic vibrations, each in one conformer. The entropy of modes under about 100 cm⁻¹ is damped by Grimme's formula. All the methods share these terms.", "rates": "Transition-state theory from the free reactants over each saddle, with Eckart's tunnelling. That is in series with their meeting, as hard spheres 5 Å across, and with the products' parting, by detailed balance with such a meeting (or for a single product, with its falling apart at kT/h). They're forward rates, in the limit of high pressure, with any complex in a steady state. An error of 10 kJ/mol changes one eightfold at 300 °C. The shared entropies' error can be tenfold too, and isn't in the spread."}, "known_errors": ["Against measurements on small molecules, ωB97M-V missed three of our five marks. Its reaction enthalpies are off by 7 kJ/mol on average (8%) in 27 cases with no transition metal, which passed, and by 20 (24%) in 14 with one, which missed. Its 16 rates of abstraction are off threefold on average, which passed. Its 12 other rates are off twentyfold, and their changes between like cases by 106%, which missed. The worst are its only two of transition metals: Ti(NMe2)4 with NH3 is ten million times too slow, for no known reason, and Fe(CO)4 with H2, which changes spin, 20,000 times too fast. Its 20 activation energies are off by 7 kJ/mol (42%), which missed. In that order CCSD(T), which lacks that Ti case, is off by 6%, 16%, elevenfold, eightfold and 21%. Four more cases have no calculated rate. Nearly all the rates are of silanes and germanes, and none is of Mo, W, Ru, Rh or Ir, nor of an exchange between centres, a silylation, an addition to an oxo or a transfer of O.", "In 47 random cases with a rate, most of them small, a separate search from other random starts gave one over ten times higher in 1 (2%), by 300,000 times, and over ten times lower in 2.", "DFT refines only the potential's lowest saddle for a stage, unless that fails. "], "molecules": {"WCl5": {"spin": "doublet", "reacting_bonds": ["W–Cl 2.30 Å, order 1.10"], "charges_e": ["W +0.51"], "dipole_D": 0.77, "symmetry_number": 6}, "SiH2": {"spin": "singlet", "dipole_D": 0.27, "symmetry_number": 2}, "W(SiH2Cl)Cl4": {"spin": "doublet", "reacting_bonds": ["W–Si 2.49 Å, order 0.87", "Si–Cl 2.10 Å, order 0.97"], "charges_e": ["W +0.35", "Si +0.25"], "dipole_D": 2.47, "symmetry_number": 1}}, "the_parted_bond_in_the_product": "W–Cl 2.71 Å, order 0.32", "reaction_enthalpy_at_298_K_kJ_mol": {"ωB97M-V": -251.8, "PW6B95-D3(BJ)": -259.4, "PBE0-D3(BJ)": -265.4, "r²SCAN-D4": -258.5, "CCSD(T)": -249.1, "range": "16.3 kJ/mol, 6% of their mean size", "signs": "agree"}, "of_which_zero_point_kJ_mol": 18.0, "reaction_entropy_at_298_K_J_mol_K": -155.0, "ωB97M-V_reaction_free_energy_at_1_bar_kJ_mol": {"100 °C": -193.9, "200 °C": -178.3, "300 °C": -162.9, "400 °C": -147.6}, "paths": [{"whole_spin": "doublet", "tries": 64, "path": "The lowest found. A lower one may exist.", "stages": [{"no_barrier": "On the potential the free reactants can fall together into the product with no barrier. ωB97X-D3(BJ) single points at 23 places on that approach, from +2 to -311 kJ/mol over those molecules in their lowest spins, show none over 4 kJ/mol, though one between two of them wouldn't show, and that functional and basis tend to bind more than ωB97M-V does."}], "lowest_complexes_found": [{"what": "the reactants' complex", "enthalpy_over_the_free_reactants_at_298_K_kJ_mol": {"ωB97M-V": -118.9, "PW6B95-D3(BJ)": -131.9, "PBE0-D3(BJ)": -133.5, "r²SCAN-D4": -130.3, "range": "14.6 kJ/mol, 11% of their mean size", "signs": "agree"}, "entropy_at_298_K_J_mol_K": -148.3, "parting": ["W–Cl 2.46 Å, order 0.56"], "forming": ["W–Si 3.08 Å, order 0.26", "Si–Cl 2.25 Å, order 0.74"], "other_bonds_between_the_two": ["W–H 1.86 Å, order 0.44"], "charge_on_the_first_reactants_atoms_e": 0.01, "spin_on_them": 1.01}]}], "rates": {"no_saddle": "The methods enter only by the reaction's free energy, so their agreement says nothing of the rate's error.", "°C": [100, 200, 300, 400], "log10_rate_constant_cm3_per_molecule_and_s": {"hard spheres": [-9.4, -9.3, -9.3, -9.2]}, "ωB97M-V_log10_chance_per_collision": [0.0, 0.0, 0.0, 0.0], "ωB97M-V_limited_at_300_°C_by": "the reactants' meeting, so this is only a ceiling, and the need to line up can make the real rate far lower"}, "doubts": ["A single product has to lose its energy in collisions, so at a reactor's low pressure the rate can be far lower, or the product may fall apart in another way.", "An open 5d shell has strong spin–orbit coupling, which is left out, and can move these energies by tens of kJ/mol."], "notes_on_the_results": {"doubts": ["In the product the parted bond is only 0.41 Å longer than it was, so some of it remains, as a bridge or as in a σ complex."]}, "run_times": ["search over shapes, conformers and spins, with the learned potential OrbMol-v2, 3 runs (3 to 9 atoms): 13 to 35 s each on 4 vCPUs (AMD EPYC, Intel Xeon).", "ωB97X-D3(BJ) relaxations and vibrations, and single points in four functionals, in PySCF (6 atoms): 1,793 s on 16 vCPUs (AMD EPYC).", "ωB97X-D3(BJ) relaxations and vibrations, and single points in four functionals, in PySCF (3 atoms): 13 s on 4 vCPUs (AMD EPYC).", "ωB97X-D3(BJ) relaxations and vibrations, and single points in four functionals, in PySCF (9 atoms): 1,723 s on 8 vCPUs (AMD EPYC).", "search for a reaction's path, with the learned potential OrbMol-v2 (9 atoms): 97 s on 16 vCPUs (Intel Xeon).", "ωB97X-D3(BJ) single points along a path, in PySCF (9 atoms): 1,870 s on 8 vCPUs (AMD EPYC).", "ωB97X-D3(BJ) relaxation of a complex, its vibrations, and single points in four functionals, in PySCF (9 atoms): 2,286 s on 8 vCPUs (AMD EPYC).", "CCSD(T) in a triple-zeta basis, and MP2 in that and a quadruple-zeta one, in PySCF (6 atoms): 5,439 s on 16 vCPUs (AMD EPYC).", "CCSD(T) in a triple-zeta basis, and MP2 in that and a quadruple-zeta one, in PySCF (3 atoms): 7 s on 4 vCPUs (AMD EPYC).", "CCSD(T) in a triple-zeta basis, and MP2 in that and a quadruple-zeta one, in PySCF (9 atoms): 12,590 s on 32 vCPUs (AMD EPYC)."]}